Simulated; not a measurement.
{"property": "binding of a point defect to a dislocation", "host": "Ta", "host_structure": "bcc", "dislocation": "1/2⟨111⟩ edge dislocation", "burgers_vector": "1/2⟨111⟩, 2.84 Å long", "line": "⟨112⟩", "glide_plane": "{110}", "defect": "Pd in place of Ta", "series": ["Substitutes for Ta, and its vacancy, at the 1/2⟨111⟩ edge dislocation in Ta, by defect", "Pd in place of Ta at the dislocations of Ta, by dislocation", "Substitutional Pd at the 1/2⟨111⟩ edge dislocation in bcc elements, by host"], "definition": "The defect's energy in the perfect crystal less that at its best place found at the core, each over the same cell without it, so that a positive value means attraction. The defect is defined by the atoms added and removed, and may take any shape.", "cell": "A periodic cell of 414 atoms, 8.0 Å long along the line, has two straight dislocations of opposite sign. Each lies 20 Å from the nearest other, and the cell was strained to cancel its mean normal stresses across the line, which leaves shear stresses of up to 0.3 GPa. One dislocation takes the defect.", "method": "Plane-wave PAW DFT in our DFT code, at 0 K, with no vibrations or spin–orbit coupling. Every run has a cutoff of 330 eV (the middle of its fade, and below the program's default for many elements), with our DFT code's larger frozen core for Ta, and Gaussian smearing of 0.25 eV. PBEsol relaxed the structures, at its own lattice. The values in r²SCAN and RPBE are single points on those, scaled to each one's own volume. Each supercell's energy follows our DFT code's search for lower electronic states, magnetic ones included. The reference is a perfect supercell of 216 atoms with the same length along the line. Forces are under 0.02 eV/Å, with the atoms over 11 Å across the line from the defect held, on a 1×1×2 k-mesh that is shifted by a quarter step. Half-shifted meshes of 2×2×8 and 3×3×8 in the two cells, run from the same moments with no new search, change PBEsol's binding by -0.01 eV, which is added to each method's value. They also decide between places within 0.08 eV.", "search": "At the core the learned potential PET-MAD made 47 relaxations, from unlike sites and from random leaps. DFT relaxed 6 structures: the lowest of those and some sites picked for their strain or bonding. The perfect crystal was searched likewise, with 1 in DFT.", "known_errors": "This kind of calculation narrowly missed its check against measurements. r²SCAN gave 9 of 13 bindings within a factor of 1.5 (median error 18%), while H in Al, N in Fe, O in Ta and Ag in Al were 36 to 70% too weak. Differences between like cases had 13 of 16 signs right, but a median error of 53%, where 50% was allowed. That covers only the hosts Al, Fe, Ni, Cu, Ag, Ta and W. In a test with embedded-atom potentials, this cell bound a vacancy 8% more strongly in W and 2% more strongly in Fe than a cell over twice as wide. In 5 DFT repeats, a line at least half as long again changed the binding by 0.015 eV (3%) on average. In 11 random cases, a search twice as wide and from another seed changed none by over 0.03 eV (3%). On nine bindings in Al, Cu, Mo and W, eight of them in smaller cells, r²SCAN in VASP differed by 0.012 eV (2%) on average, and by at most 0.035 eV (9%). On 27 in Al, Nb and Ta it differed by 0.029 eV (4%) on average, and most for Fe, whose moments differed too: by 0.12 eV (14%) in Ta, and by 0.23 eV in Nb, where our DFT code found no binding. In 58 tests of r²SCAN, PBEsol and RPBE on small cells, these settings gave forces within 0.5% of those at 600 eV with the default cores.", "binding_energy_eV": {"PBEsol": 0.3, "r²SCAN": 0.33, "RPBE": 0.3}, "agreement": "All find attraction. They span 0.03 eV, or 10% of their mean size.", "by_place": {"about": "PBEsol's binding at each unlike place that it relaxed, on the relaxations' mesh, plus the finer meshes' change of the best place's binding. So the other rows can be 0.1 eV off.", "columns": ["x from the core's middle (Å)", "y", "the clean site's volume (% over the crystal's)", "nearest atoms", "binding (eV)"], "rows": [[0.0, -0.8, -2.7, "12 Ta at 2.56–3.16 Å", 0.3], [-0.9, -0.8, -3.2, "11 Ta at 2.56–3.13 Å", 0.29], [-1.8, -0.8, -3.3, "11 Ta at 2.56–3.14 Å", 0.25], [0.0, -3.1, -3.8, "12 Ta at 2.70–3.21 Å", 0.07], [-14.5, 0.0, -0.3, "14 Ta at 2.83–3.30 Å", 0.01, "between the dislocations"], [0.5, 1.9, 11.5, "12 Ta at 2.73–3.40 Å", -0.3]]}, "structures_in_PBEsol": {"about": "Of the main states. Atoms are given in Å from the guest, with z along the line, and at the core y normal to {110}. The crystal's nearest neighbours are 2.84 Å apart. A Löwdin charge depends on its basis, and suits only a comparison of the two places.", "clean_core": {"atoms_unlike_the_crystal's_by_common_neighbour_analysis_in_8.04_ang_of_line": {"other": 13}}, "at_the_core": {"ang_from_the_core's_middle": 0.9, "side": "the extra half-plane's (compressed)", "clean_site's_Voronoi_volume_percent_over_the_crystal's": -2.7, "nearest_atoms": "12 Ta at 2.56–3.16 Å", "ang_off_its_site": 0.2, "host_atoms_that_moved_over_0.3_bonds": 0, "Lowdin_charge_e": 0.39, "moment_added_to_the_cell_muB": 0.0, "atoms": ["Pd 0.00 0.00 0.00", "Ta 2.54 0.29 0.14", "Ta -2.54 0.30 -0.13", "Ta 0.89 -2.23 -1.33", "Ta -0.90 -2.23 1.34", "Ta -0.86 0.15 -2.78", "Ta 0.86 0.15 2.78", "Ta 0.47 2.56 1.35", "Ta -0.50 2.56 -1.34", "Ta 1.70 0.22 -2.52", "Ta -1.70 0.22 2.52", "Ta 1.81 -2.19 1.36", "Ta -1.82 -2.19 -1.36", "Ta 2.72 2.69 -1.31", "Ta -2.73 2.70 1.32"]}, "in_the_perfect_crystal": {"nearest_atoms": "14 Ta at 2.84–3.29 Å", "ang_off_its_site": 0.0, "host_atoms_that_moved_over_0.3_bonds": 0, "Lowdin_charge_e": 0.39, "moment_added_to_the_cell_muB": 0.0, "atoms": ["Pd 0.00 0.00 0.00", "Ta 0.95 -2.32 -1.34", "Ta -2.84 0.00 0.00", "Ta -0.94 2.32 1.34", "Ta 2.84 0.00 0.00", "Ta -0.94 -2.32 1.35", "Ta 0.95 2.33 -1.34", "Ta -0.95 0.00 -2.69", "Ta 0.95 0.00 2.69", "Ta -1.90 -2.32 -1.34", "Ta 1.89 0.00 -2.69", "Ta -1.89 0.00 2.69", "Ta 1.90 2.32 1.34", "Ta -1.90 2.33 -1.35", "Ta 1.90 -2.33 1.35"]}}, "run_times": ["PBEsol relaxation of the host alone in the dipole's cell, with a search for lower electronic states, in our DFT code (414 atoms): 88 s on one H200.", "a search of a defect's sites and shapes, with the learned potential PET-MAD, 2 runs (216 to 414 atoms): 73 to 108 s each on 16 vCPUs (AMD EPYC, Intel Xeon).", "PBEsol relaxation of the defect in the dipole's cell, with a search for lower electronic states, in our DFT code, 6 runs (414 atoms): 84 to 89 s each on one H100.", "PBEsol single point of the host alone in the dipole's cell, on a finer mesh, in our DFT code (414 atoms): 34 s on one H100.", "PBEsol single point of the defect in the dipole's cell, on a finer mesh, in our DFT code, 3 runs (414 atoms): 35 to 36 s each on one H100.", "r²SCAN single point of the defect in the dipole's cell, with a search for lower electronic states, in our DFT code (414 atoms): 128 s on one H100.", "r²SCAN single point of the host alone in the dipole's cell, with a search for lower electronic states, in our DFT code (414 atoms): 118 s on one H100.", "RPBE single point of the defect in the dipole's cell, with a search for lower electronic states, in our DFT code (414 atoms): 68 s on one H100.", "RPBE single point of the host alone in the dipole's cell, with a search for lower electronic states, in our DFT code (414 atoms): 64 s on one H200.", "PBEsol relaxation of the host alone in the perfect supercell, with a search for lower electronic states, in our DFT code (216 atoms): 687 s on 16 vCPUs (AMD EPYC).", "PBEsol relaxation of the defect in the perfect supercell, with a search for lower electronic states, in our DFT code (216 atoms): 29 s on one H100.", "PBEsol single point of the host alone in the perfect supercell, on a finer mesh, in our DFT code (216 atoms): 20 s on one H200.", "PBEsol single point of the defect in the perfect supercell, on a finer mesh, in our DFT code (216 atoms): 22 s on one H100.", "r²SCAN single point of the defect in the perfect supercell, with a search for lower electronic states, in our DFT code (216 atoms): 41 s on one H100.", "r²SCAN single point of the host alone in the perfect supercell, with a search for lower electronic states, in our DFT code (216 atoms): 1,145 s on 16 vCPUs (AMD EPYC).", "RPBE single point of the defect in the perfect supercell, with a search for lower electronic states, in our DFT code (216 atoms): 26 s on one H100.", "RPBE single point of the host alone in the perfect supercell, with a search for lower electronic states, in our DFT code (216 atoms): 814 s on 16 vCPUs (AMD EPYC)."]}